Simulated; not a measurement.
{"reaction": "NbCl5 + AlH(CH3)2 → NbHCl4 + Al(CH3)2Cl", "what": "Exchange of ligands in the gas: Cl on Nb changes places with H on the Al of AlH(CH3)2.", "about": "One reaction of two uncharged molecules in the gas. The first is a precursor for atomic layer or chemical vapour deposition, a fragment of one or the product of its earlier exchanges, and the other a co-reactant, etchant, by-product or radical that it may meet. Such reactions run where doses overlap, and are only analogues of those on a surface. The reaction was listed by rule, so the same pair may react faster in another way, and its molecules may never have been made. Each is taken as a monomer, though some, such as BH3 and many of Al's, dimerise. Formulas show which atoms are joined, and no multiple bonds.", "method": {"program": "PySCF 2.15.1, in Gaussian basis sets with density fitting. Elements beyond Kr have scalar-relativistic core potentials, and lighter ones no relativity.", "search": "The learned potential OrbMol-v2 searched each molecule's shapes, conformers and spins. It sought the path from random guesses with the bonds half made, and by drawing the free molecules together, and followed each saddle down on both sides. Isomers of one complex are taken to interconvert freely.", "structures": "The lowest few forms of each molecule and the lowest path's saddles were relaxed in ωB97X-D3(BJ), in def2-TZVP with def2-SVP on C and H. So were that path's intermediates, and the reactants' complex and the deepest one where the potential binds them by over 34 kJ/mol, in one whole spin. That functional also gave the harmonic vibrations (by finite differences), the dipoles, the Mayer bond orders and the Hirshfeld charges, whose free atoms are spherical, spin-restricted Hartree–Fock ones.", "energies": "Single points on those structures in def2-TZVPD, with no counterpoise correction. ωB97M-V is the main method, and each molecule has the spin that is lowest in it. Open shells are unrestricted, and so is a singlet saddle, pair's complex or molecule with a partly filled d shell, where ωB97X-D3(BJ) finds that lower. Those states were tested for stability only in that functional, from which the others start. The d⁰ molecules of Cr, Ru and Os were tested too, unless a doubt says otherwise, but are taken as open shells only where all four functionals prefer that by 8 kJ/mol or more, since exact exchange favours it. Other singlet molecules are restricted and untested. r²SCAN has no exact exchange, and usually puts barriers too low. Spin–orbit coupling is left out, but for the levels of free O, OH and halogen atoms, which are from separate first-order PBE0 runs in our DFT code.", "CCSD(T)": "On restricted Hartree–Fock orbitals with a frozen core, in def2-TZVPP, plus MP2's change on going to def2-QZVPP. It isn't extrapolated to a complete basis. Transition metals' outer s and p shells, and the d shells of Ga to Br and In to I, are correlated in these valence bases with no counterpoise correction, which overbinds their saddles and complexes (by up to 26 kJ/mol, or 39%, in a few tests in MP2).", "thermal_terms": "Ideal gases at 1 bar, of rigid rotors with unscaled harmonic vibrations, each in one conformer. The entropy of modes under about 100 cm⁻¹ is damped by Grimme's formula. All the methods share these terms.", "rates": "Transition-state theory from the free reactants over each saddle, with Eckart's tunnelling. That is in series with their meeting, as hard spheres 5 Å across, and with the products' parting, by detailed balance with such a meeting (or for a single product, with its falling apart at kT/h). They're forward rates, in the limit of high pressure, with any complex in a steady state. An error of 10 kJ/mol changes one eightfold at 300 °C. The shared entropies' error can be tenfold too, and isn't in the spread."}, "known_errors": ["Against measurements on small molecules, ωB97M-V missed three of our five marks. Its reaction enthalpies are off by 7 kJ/mol on average (8%) in 27 cases with no transition metal, which passed, and by 20 (24%) in 14 with one, which missed. Its 16 rates of abstraction are off threefold on average, which passed. Its 12 other rates are off twentyfold, and their changes between like cases by 106%, which missed. The worst are its only two of transition metals: Ti(NMe2)4 with NH3 is ten million times too slow, for no known reason, and Fe(CO)4 with H2, which changes spin, 20,000 times too fast. Its 20 activation energies are off by 7 kJ/mol (42%), which missed. In that order CCSD(T), which lacks that Ti case, is off by 6%, 16%, elevenfold, eightfold and 21%. Four more cases have no calculated rate. Nearly all the rates are of silanes and germanes, and none is of Mo, W, Ru, Rh or Ir, nor of an exchange between centres, a silylation, an addition to an oxo or a transfer of O.", "In 47 random cases with a rate, most of them small, a separate search from other random starts gave one over ten times higher in 1 (2%), by 300,000 times, and over ten times lower in 2.", "DFT refines only the potential's lowest saddle for a stage, unless that fails. "], "molecules": {"NbCl5": {"spin": "singlet", "reacting_bonds": ["Nb–Cl 2.30 Å, order 1.13"], "charges_e": ["Nb +0.74"], "dipole_D": 0.02, "symmetry_number": 6}, "AlH(CH3)2": {"spin": "singlet", "reacting_bonds": ["Al–H 1.59 Å, order 0.94"], "charges_e": ["Al +0.55"], "dipole_D": 0.75, "symmetry_number": 2}, "NbHCl4": {"spin": "singlet", "reacting_bonds": ["Nb–H 1.70 Å, order 0.95"], "charges_e": ["Nb +0.70"], "dipole_D": 0.23, "symmetry_number": 2}, "Al(CH3)2Cl": {"spin": "singlet", "reacting_bonds": ["Al–Cl 2.11 Å, order 1.14"], "charges_e": ["Al +0.58"], "dipole_D": 2.18, "symmetry_number": 2}}, "reaction_enthalpy_at_298_K_kJ_mol": {"ωB97M-V": -78.8, "PW6B95-D3(BJ)": -67.2, "PBE0-D3(BJ)": -69.5, "r²SCAN-D4": -62.4, "CCSD(T)": -71.9, "range": "16.4 kJ/mol, 23% of their mean size", "signs": "agree"}, "of_which_zero_point_kJ_mol": 5.0, "reaction_entropy_at_298_K_J_mol_K": 14.1, "ωB97M-V_reaction_free_energy_at_1_bar_kJ_mol": {"100 °C": -84.3, "200 °C": -85.9, "300 °C": -87.4, "400 °C": -89.0}, "paths": [{"whole_spin": "singlet", "tries": 64, "path": "The lowest found. A lower one may exist.", "stages": [{"no_barrier": "On the potential the free reactants can fall together into an intermediate with both the old and the new bonds with no barrier. ωB97X-D3(BJ) single points at 26 places on that approach, from +2 to -167 kJ/mol over those molecules in their lowest spins, show none over 4 kJ/mol, though one between two of them wouldn't show, and that functional and basis tend to bind more than ωB97M-V does."}, {"saddle_between": "an intermediate with both the old and the new bonds and the products' complex, by descents on the potential, whose saddle is like this one", "imaginary_mode_cm-1": "104i", "enthalpy_over_the_free_reactants_at_298_K_kJ_mol": {"ωB97M-V": -119.2, "PW6B95-D3(BJ)": -120.4, "PBE0-D3(BJ)": -118.1, "r²SCAN-D4": -108.5, "CCSD(T)": -114.8, "range": "11.9 kJ/mol, 10% of their mean size", "signs": "agree"}, "of_which_zero_point_kJ_mol": 10.9, "entropy_at_298_K_J_mol_K": -182.0, "parting": ["Nb–Cl 2.65 Å, order 0.51", "Al–H 1.96 Å, order 0.16"], "forming": ["Nb–H 1.74 Å, order 0.76", "Al–Cl 2.22 Å, order 0.74"], "other_bonds_between_the_two": ["Nb–Al 3.18 Å, order 0.15", "Cl–Al 2.81 Å, order 0.19"], "charge_on_the_first_reactants_atoms_e": 0.01, "structure_Å": "Nb 0.00 0.00 0.00; Cl -2.07 -0.58 -0.74; Cl 0.16 -1.73 1.43; Cl -0.39 1.82 1.31; Cl 2.33 0.12 -0.22; Cl -0.04 1.94 -1.80; Al 1.36 0.56 -2.81; C 3.09 1.39 -3.12; H 3.90 0.65 -3.12; H 3.10 1.88 -4.11; H 3.33 2.16 -2.36; C 0.57 -0.67 -4.10; H 0.75 -0.32 -5.13; H -0.52 -0.79 -3.96; H 1.03 -1.68 -4.02; H 0.33 -0.59 -1.61"}], "lowest_complexes_found": [{"what": "the products' complex", "enthalpy_over_the_free_reactants_at_298_K_kJ_mol": {"ωB97M-V": -151.8, "PW6B95-D3(BJ)": -141.9, "PBE0-D3(BJ)": -139.9, "r²SCAN-D4": -128.6, "range": "23.2 kJ/mol, 17% of their mean size", "signs": "agree"}, "entropy_at_298_K_J_mol_K": -165.3, "parting": ["Nb–Cl 2.55 Å, order 0.62", "Al–H 2.95 Å, order 0.00"], "forming": ["Nb–H 1.72 Å, order 0.94", "Al–Cl 2.29 Å, order 0.59"], "other_bonds_between_the_two": ["Cl–Al 2.30 Å, order 0.59"], "charge_on_the_first_reactants_atoms_e": 0.04}, {"what": "an intermediate with both the old and the new bonds", "enthalpy_over_the_free_reactants_at_298_K_kJ_mol": {"ωB97M-V": -138.9, "PW6B95-D3(BJ)": -142.4, "PBE0-D3(BJ)": -140.2, "r²SCAN-D4": -134.7, "range": "7.7 kJ/mol, 6% of their mean size", "signs": "agree"}, "entropy_at_298_K_J_mol_K": -163.4, "parting": ["Nb–Cl 2.58 Å, order 0.56", "Al–H 1.75 Å, order 0.31"], "forming": ["Nb–H 1.84 Å, order 0.59", "Al–Cl 2.25 Å, order 0.66"], "other_bonds_between_the_two": ["Nb–Al 3.13 Å, order 0.19"], "charge_on_the_first_reactants_atoms_e": 0.04}, {"what": "the reactants' complex", "enthalpy_over_the_free_reactants_at_298_K_kJ_mol": {"ωB97M-V": -75.5, "PW6B95-D3(BJ)": -80.5, "PBE0-D3(BJ)": -76.7, "r²SCAN-D4": -71.3, "range": "9.2 kJ/mol, 12% of their mean size", "signs": "agree"}, "entropy_at_298_K_J_mol_K": -185.9, "parting": ["Nb–Cl 2.57 Å, order 0.58", "Al–H 1.58 Å, order 0.97"], "forming": ["Nb–H 4.04 Å, order 0.00", "Al–Cl 2.23 Å, order 0.66"], "other_bonds_between_the_two": ["Nb–C 2.35 Å, order 0.72", "Nb–H 2.30 Å, order 0.12"], "charge_on_the_first_reactants_atoms_e": 0.05}]}], "rates": {"°C": [100, 200, 300, 400], "log10_rate_constant_cm3_per_molecule_and_s": {"ωB97M-V": [-9.5, -9.4, -9.4, -9.4], "PW6B95-D3(BJ)": [-9.5, -9.4, -9.4, -9.4], "PBE0-D3(BJ)": [-9.5, -9.4, -9.4, -9.4], "r²SCAN-D4": [-9.5, -9.4, -9.4, -9.4], "CCSD(T)": [-9.5, -9.4, -9.4, -9.4], "range": [0.0, 0.0, 0.0, 0.0]}, "ωB97M-V_log10_chance_per_collision": [0.0, 0.0, 0.0, 0.0], "ωB97M-V_limited_at_300_°C_by": "the reactants' meeting, so this is only a ceiling, and the need to line up can make the real rate far lower", "ωB97M-V_tunnelling_factor_at_the_highest_saddle": [1.0, 1.0, 1.0, 1.0]}, "doubts": ["Some of these results are doubtful; see the notes after them."], "notes_on_the_results": {"doubts": ["Its highest saddle lies below the free reactants in electronic energy, where transition-state theory overstates the rate."]}, "run_times": ["search over shapes, conformers and spins, with the learned potential OrbMol-v2, 4 runs (6 to 10 atoms): 15 to 28 s each on 4 vCPUs (AMD EPYC).", "ωB97X-D3(BJ) relaxations and vibrations, and single points in four functionals, in PySCF, 2 runs (6 atoms): 277 to 462 s each on 8 vCPUs (AMD EPYC).", "ωB97X-D3(BJ) relaxations and vibrations, and single points in four functionals, in PySCF, 2 runs (10 atoms): 106 to 141 s each on 4 vCPUs (AMD EPYC).", "search for a reaction's path, with the learned potential OrbMol-v2 (16 atoms): 348 s on 16 vCPUs (Intel Xeon).", "ωB97X-D3(BJ) single points along a path, in PySCF (16 atoms): 484 s on 16 vCPUs (AMD EPYC).", "ωB97X-D3(BJ) saddle search and vibrations, and single points in four functionals, in PySCF (16 atoms): 1,362 s on 16 vCPUs (Intel Xeon).", "ωB97X-D3(BJ) relaxation of a complex, its vibrations, and single points in four functionals, in PySCF, 3 runs (16 atoms): 1,708 to 2,022 s each on 16 vCPUs (AMD EPYC, Intel Xeon).", "CCSD(T) in a triple-zeta basis, and MP2 in that and a quadruple-zeta one, in PySCF (16 atoms): 6,872 s on 32 vCPUs (Intel Xeon).", "CCSD(T) in a triple-zeta basis, and MP2 in that and a quadruple-zeta one, in PySCF (6 atoms): 583 s on 16 vCPUs (AMD EPYC).", "CCSD(T) in a triple-zeta basis, and MP2 in that and a quadruple-zeta one, in PySCF (10 atoms): 158 s on 4 vCPUs (AMD EPYC).", "CCSD(T) in a triple-zeta basis, and MP2 in that and a quadruple-zeta one, in PySCF, 2 runs (6 to 10 atoms): 167 to 419 s each on 8 vCPUs (AMD EPYC, Intel Xeon)."]}